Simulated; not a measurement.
{"material": "Cmce Ga(100) on Fm-3m Xe(111)", "family": "metals on semiconductors and insulators", "design": {"substrate": "Xe", "film": "Ga", "fit": 1}, "method": "One abrupt interface between two stoichiometric slabs in vacuum, at 0 K, with the film strained to the substrate. Indices are on the axes of each space group's standard setting. Each crystal was relaxed beforehand in r²SCAN+rVV10 in VASP. The learned potential PET-MAD ranked its faces and endings, and with D3 chose the arrangement, and but for magnetic metals and some other magnets set the film's thinning and inner displacements and each slab's far face, which DFT holds as they are. r²SCAN+rVV10 in our DFT code (PAW, 480 eV, dipole correction) relaxed up to 6 Å on each side of the interface, and the same atoms of each slab alone, for up to three pairs of endings. The values are those of the pair with the highest work of separation less the cost of its two cuts, which is the potential's less what the bare slabs gain in DFT. Band edges are those of the unstrained bulk crystals in HSE06, plus any spin–orbit shift from r²SCAN in VASP, lined up by the atoms' potentials in each slab's middle, and followed to the interface along any field there.", "check_against_measurements": {"summary": "The barriers were compared with published measurements on 249 pairs, whatever face was measured and with a pair's two barriers related by its measured gap, and were 0.45 eV off for electrons and 0.53 for holes (root mean square), with the largest misses on wide gaps. Their differences between two substrates under one metal beat predicting none, though for electrons only narrowly without the gaps of over 5 eV, but those between two metals on one substrate didn't: they were 0.44 eV off against 0.38, though 70% of those measured at 0.2 eV or more had the right sign. The works were compared with those of 62 pairs, mostly from liquid drops on ceramics or glass and then raised by 28% (the median by which the solid metals' calculated surface energies exceed their liquids' measured surface tensions), and were 0.76 J/m² too high on average, most of all on nitrides, SiC and diamond, and their differences were worse than predicting none (1.04 against 0.54 J/m²). The dipole is unchecked. Where two metals' barriers were calculated to differ by 0.65 eV or more, the measured difference was typically a third of that, so a ranking of metals is the calculation's, and may not hold in real contacts. The 25 electron barriers that were calculated at 0.6 eV or less, with 1.5 eV or more for holes, were 0.5 eV too low on average. About a fifth of the library was added after this comparison: most of its magnets, ordered alloys and semimetals, every crystal of over 24 atoms, and those with Pr, Nd or a noble gas. Eleven electron barriers with those metals, seven of them Cr's, were then 0.77 eV off, or 0.43 without Cr on BN, which was 2.2 eV too low. Three more were stopped unfinished.", "properties": {"electron barrier": {"bar": "missed, with an error in a change of substrate of 0.63 eV, against a bar of 0.40 and 1.31 for predicting no change", "least_change_taken_as_resolved": "0.65 eV"}, "hole barrier": {"bar": "missed, with an error in a change of substrate of 0.80 eV, against a bar of 0.40 and 1.71 for predicting no change", "least_change_taken_as_resolved": "0.8 eV"}}, "failed": {"a barrier's change between two metals on one substrate": "an error of 0.44 eV, against a bar of 0.40 and 0.38 for predicting no change", "work of separation": "an error in a change of 1.04 J/m², against a bar of 0.45 and 0.54 for predicting no change"}}, "known_limit": "Against measurements of liquid metals on crystals with a gap, this method's works of separation did worse than predicting no change. They are those of ideal, clean faces, and can be many times the measured ones, above all on diamond, SiC and nitrides. Our DFT code often warns that a k-mesh, which is shifted off Γ, lacks the crystal's symmetry. For 107 bulk crystals with that warning, the HSE06 gaps were within 0.1 eV of VASP's. Its effect on the slabs is untested.", "warnings": ["Nothing tests how far the two crystals would react in time, or whether this interface could be grown. Other faces, endings or oxygen contents can give very different values."], "substrate": {"formula": "Xe", "space_group": "Fm-3m", "lattice_lengths_A": [6.121, 6.121, 6.121], "face": "(111)", "cells_in_the_ending": 1, "outer_planes_before_relaxing": "Xe, Xe at 3.5 Å", "hse06_gap_eV": 6.97, "r2scan_rvv10_gap_without_spin_orbit_coupling_eV": 6.83, "spin_orbit_coupling_included": true, "bare_ionisation_energy_eV": 7.96, "bare_electron_affinity_eV": 0.99}, "film": {"formula": "Ga", "space_group": "Cmce", "lattice_lengths_A": [4.465, 7.564, 4.483], "face": "(100)", "cells_in_the_ending": 1, "outer_planes_before_relaxing": "Ga₄, Ga₄ at 2.2 Å", "note": "The lattice lengths are the unstrained crystal's, and the bare levels the strained film's.", "bare_work_function_eV": 4.39}, "fit": "1 cell of Ga(100) on 2 of Xe(111), with [001] along [10-1], in 32.4 Å² and 36 atoms; the film is strained by −0.9% and −3.5% in the plane and +2.9% along its normal", "values": {"electron_barrier_eV": 3.19, "hole_barrier_eV": 3.78, "work_of_separation_J_per_m2": 0.2, "shortest_distance_across_A": 4.17, "interface_dipole_eV": 0.21}, "standard_errors": {}, "definitions": {"electron_barrier_eV": "The substrate's conduction edge less the Fermi level.", "hole_barrier_eV": "The Fermi level less the substrate's valence edge.", "work_of_separation_J_per_m2": "The energy to part the interface into two relaxed slabs, with the film still strained.", "shortest_distance_across_A": "The shortest distance between an atom of the substrate and one of the film.", "interface_dipole_eV": "How far joining raises the film's levels against the substrate's, from where a common vacuum level puts them."}, "search": ["the learned potential PET-MAD, with D3's dispersion, relaxed 32 placings, and has a work of separation of 0.18 J/m² for this one", "Ga ends, before relaxing and in one cell of its face, in Ga₄, Ga₄ at 2.2 Å"], "other_endings": [], "bonding": "shortest distance across 4.17 Å (Ga–Xe, the film's atom first); contacts within 1.17 times their covalent radii and 0.7 Å of both atoms' shortest: none", "structure": {"cell_A": [[4.328, 0.0, 0.0], [0.0, 7.497, 0.0], [0.0, 0.0, 46.08]], "symbols": "Xe Xe Xe Xe Xe Xe Xe Xe Xe Xe Xe Xe Ga Ga Ga Ga Ga Ga Ga Ga Ga Ga Ga Ga Ga Ga Ga Ga Ga Ga Ga Ga Ga Ga Ga Ga", "substrate_atoms": 12, "positions_from_the_learned_potential_A": [[2.16, 1.24, 6.63], [4.32, 2.5, 10.24], [2.16, 3.75, 13.85], [2.16, 1.25, 17.38], [0.03, 2.55, 20.95], [0.08, 0.11, 24.53], [4.32, 4.99, 6.63], [2.15, 6.25, 10.24], [0.0, 7.5, 13.85], [0.0, 5.0, 17.38], [2.18, 6.3, 20.95], [2.24, 3.87, 24.51], [4.3, 6.41, 39.45], [0.32, 1.38, 39.44], [2.14, 5.13, 39.45], [2.48, 2.66, 39.44], [4.03, 2.76, 37.17], [0.61, 5.04, 37.17], [1.86, 1.28, 37.16], [2.78, 6.5, 37.17], [4.11, 6.47, 34.9], [0.52, 1.33, 34.89], [1.94, 5.07, 34.89], [2.69, 2.72, 34.89], [4.18, 2.72, 32.65], [0.45, 5.08, 32.65], [2.01, 1.33, 32.65], [2.61, 6.47, 32.65], [4.0, 6.51, 30.4], [0.63, 1.28, 30.39], [1.83, 5.02, 30.4], [2.79, 2.76, 30.4], [4.29, 2.65, 28.12], [0.32, 5.12, 28.14], [2.12, 1.37, 28.13], [2.48, 6.4, 28.14]], "relaxed_positions_A": [[2.16, 1.24, 6.63], [4.32, 2.5, 10.24], [2.16, 3.75, 13.85], [2.16, 1.25, 17.38], [0.03, 2.55, 20.96], [0.08, 0.11, 24.53], [4.32, 4.99, 6.63], [2.15, 6.25, 10.24], [0.0, 7.5, 13.85], [0.0, 5.0, 17.38], [2.2, 6.3, 20.96], [2.24, 3.86, 24.52], [4.31, 6.4, 39.55], [0.32, 1.37, 39.53], [2.14, 5.12, 39.54], [2.49, 2.65, 39.53], [4.03, 2.76, 37.26], [0.62, 5.03, 37.26], [1.86, 1.28, 37.25], [2.78, 6.5, 37.26], [4.11, 6.46, 34.99], [0.53, 1.32, 34.99], [1.95, 5.07, 34.98], [2.69, 2.71, 34.98], [4.11, 2.72, 32.7], [0.52, 5.06, 32.7], [1.95, 1.32, 32.7], [2.69, 6.47, 32.7], [4.01, 6.49, 30.38], [0.62, 1.29, 30.38], [1.85, 5.04, 30.38], [2.79, 2.74, 30.38], [4.29, 2.66, 28.04], [0.34, 5.12, 28.05], [2.13, 1.37, 28.04], [2.51, 6.41, 28.05]], "largest_force_eV_per_A": 0.006}, "run_times": ["structure search with the learned potential PET-MAD and D3 (36 atoms): 104 s on 16 vCPUs (Intel Xeon).", "r²SCAN+rVV10 potentials and edges of a bulk crystal in our DFT code (1 atoms): 4 s on 16 vCPUs (AMD EPYC).", "HSE06 band edges of a bulk crystal in our DFT code (1 atoms): 6 s on 16 vCPUs (AMD EPYC).", "r²SCAN+rVV10 relaxation of a slab in our DFT code, 3 runs (12 to 36 atoms): 36 to 102 s each on 16 vCPUs (Intel Xeon).", "r²SCAN+rVV10 single point of a slab in our DFT code, 3 runs (12 to 36 atoms): 28 to 64 s each on 16 vCPUs (Intel Xeon)."]}